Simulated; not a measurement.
{"subject": "a clean grain boundary", "material": "WSi2 (C11b)", "boundary": "Σ17 (530)[001] symmetric tilt boundary", "method": "Plane-wave PAW DFT in our DFT code, at 0 K, without vibrations or spin–orbit coupling. The cell is a periodic bicrystal of 132 atoms, with two equivalent boundaries about 12 Å apart. r²SCAN relaxed its atoms (to 0.01 eV/Å, from a shaken start in place of the program's test for saddles) and its third vector, with the other two held at r²SCAN's bulk lattice. The boundary's energy is the bicrystal's excess over the perfect crystal, on the same k-points in the plane. The work of separation is the energy to part one boundary into two faces in the same repeat, so it has no plastic work and no larger reconstruction. The faces are as the cut leaves them, and may keep part of the boundary. r²SCAN relaxed the faces on a coarser mesh, and their energy is on the bicrystal's. The values in PBEsol and RPBE are single points on r²SCAN's structures, scaled evenly to each method's own bulk volume. The bicrystal's mesh has 48 k-points, a Gaussian smearing of 0.15 eV is extrapolated to none, and the smooth cutoff's middle is 450 eV in r²SCAN, 450 eV in PBEsol and 450 eV in RPBE. The search for lower electronic states was on for these energies.", "search": "Potentials only proposed the structures. 539 trials, many with annealing, varied the grains' slide and the boundary's number of atoms, in one coincidence cell alone, at the crystal's own composition. Most ran on the learned potential NEP89, and the learned potential PET-MAD ranked the best. The first two searches, which were independent, ended on the same energy. r²SCAN relaxed 3 candidates, and this is the lowest that ended soundly, or the simplest within 0.003 J/m² plus 0.7% of it. The cut is the weakest that the potential found among 131 flat and wavy ones, with the two weakest compared in r²SCAN.", "lab_check": "Our energies of conducting compounds' boundaries have no lab check, as we found no usable measurement.", "our_tests": "These are of samples from all our crystals. Of 62 boundaries searched again, about three times as long and from other seeds, 4 fell by 3 to 5% in energy and no other by over 1%. In 30, grains 1.7 times as thick changed the energy by 1.3% on average (at most 6.5%), and the excess volume by 0.03 Å (10% of its mean). Relaxing 13 again, with no symmetry and the program's own tolerances and test for saddles, left 12 within 0.5%, while one grain of the other transformed. On six, VASP's r²SCAN was within 3% of our DFT code's in the work of separation, and in the energy within 4%, or 0.003 J/m² for a twin of 0.02.", "doubts": ["Its work of separation is an upper bound, as a larger repeat or a further search may find a weaker cut."], "geometry": {"relation": "The upper grain is the lower one turned by 180° about the boundary's normal.", "disorientation_deg": 28.1, "lower_grain's_directions": {"x": "[001]", "y": "[3-50]"}, "r²SCAN_lattice_constants_A": [3.212, 3.212, 7.804], "in_series": ["symmetric tilt about [001], at 61.9° (the tilt angle, which is 0° on (100))"]}, "boundary_energy_J_m2": {"r²SCAN": 1.792, "PBEsol": 1.74, "RPBE": 1.563}, "work_of_separation_J_m2": {"r²SCAN": 3.38, "PBEsol": 3.72, "RPBE": 2.93}, "agreement": "The methods agree on the sign of the boundary's energy, and span 13% of r²SCAN's value. The methods agree on the sign of the work of separation, and span 23% of r²SCAN's value.", "r²SCAN_form": {"about": "A bond joins unlike atoms within 3.27 Å, so any between like atoms go uncounted. An atom is disturbed if its nearest shells, of twelve or more atoms, lie, as a root mean square, over a tenth of the shortest bond from their places in either grain. A hole's radius is the distance from its middle to the nearest nucleus. Counts are for one boundary.", "excess_volume_A3_per_A2": 0.2, "repeat_in_coincidence_cells": 1, "repeat's_area_A2": 73.1, "the_boundary's_plane_is": "no mirror or glide plane", "disturbed_atoms_per_nm2": 41.1, "net_bonds_missing_per_nm2": 9.6, "bonds_cut_in_separation_per_nm2": 17.8, "shortest_distances_A": {"bicrystal": {"Si–Si": 2.38, "Si–W": 2.41, "W–W": 2.98}, "bulk": {"Si–Si": 2.58, "Si–W": 2.61, "W–W": 3.21}}, "roomiest_hole's_radius_A": {"bicrystal": 2.13, "bulk": 1.74}}, "r²SCAN_sites": {"about": "The 12 most disturbed of the boundary's unlike sites, and then the bulk's.", "columns": ["element", "height_over_the_boundary_A", "in_each_repeat", "bonds", "shortest_bond_A", "mean_bond_A", "voronoi_volume_A3", "bader_charge_e"], "rows": [["Si", -0.59, 1, 4, 2.55, 2.62, 14.2, -0.16], ["Si", 0.56, 1, 4, 2.46, 2.49, 13.2, -0.04], ["Si", 0.57, 1, 4, 2.45, 2.5, 13.1, -0.1], ["W", 0.47, 1, 8, 2.41, 2.5, 13.0, -0.06], ["W", -0.56, 1, 8, 2.44, 2.54, 14.0, 0.1], ["Si", 0.27, 1, 5, 2.59, 2.74, 15.0, -0.04], ["Si", -0.6, 1, 4, 2.49, 2.56, 14.5, -0.07], ["Si", 1.27, 1, 5, 2.47, 2.61, 14.2, -0.06], ["Si", -1.05, 1, 6, 2.41, 2.68, 13.9, 0.04], ["W", -1.18, 1, 9, 2.46, 2.6, 13.9, 0.13], ["Si", -1.67, 1, 5, 2.57, 2.65, 13.5, -0.05], ["W", 0.61, 1, 10, 2.52, 2.67, 14.6, 0.15], ["W", "bulk", null, 10, 2.61, 2.61, 13.4, 0.09], ["Si", "bulk", null, 5, 2.61, 2.61, 13.4, -0.05]]}, "r²SCAN_other_forms": [{"repeat_in_coincidence_cells": 1, "boundary_energy_J_m2": 1.991, "excess_volume_A3_per_A2": 0.34}, {"repeat_in_coincidence_cells": 1, "boundary_energy_J_m2": 2.204, "excess_volume_A3_per_A2": 0.31}], "r²SCAN_structure": {"about": "The relaxed bicrystal, in Cartesian Å. One boundary lies at z = 12.32, and the other at about 0.", "cell": [[7.804, 0.0, 0.0], [3.902, 9.363, 0.0], [0.0, 0.0, 24.64]], "atoms": ["Si 6.14 4.48 0.27", "W 4.91 2.21 0.47", "Si 7.38 2.19 0.56", "Si 2.40 2.09 0.57", "W 8.80 4.27 0.61", "Si 3.66 4.39 0.68", "Si 7.47 6.34 1.27", "Si 10.13 6.46 1.29", "W 4.88 6.49 1.40", "Si 11.42 8.80 1.79", "Si 6.18 8.79 1.81", "W 8.85 8.77 1.84", "W 1.01 1.59 2.52", "Si 6.18 1.56 2.53", "Si 3.62 1.54 2.53", "Si 7.48 3.80 2.95", "Si 2.31 3.79 2.95", "W 4.86 3.78 3.08", "W 8.79 5.97 3.47", "Si 6.19 5.96 3.50", "Si 3.60 5.98 3.53", "Si 10.10 8.17 4.01", "Si 7.51 8.16 4.02", "W 4.92 8.17 4.08", "W 4.91 0.98 4.67", "Si 2.30 1.00 4.67", "Si 7.51 0.99 4.67", "W 8.80 3.22 5.18", "Si 3.61 3.22 5.19", "Si 6.19 3.22 5.19", "Si 2.29 5.41 5.72", "Si 7.51 5.41 5.73", "W 4.90 5.43 5.75", "W 8.80 7.61 6.26", "Si 3.61 7.62 6.26", "Si 6.19 7.62 6.26", "Si 3.61 0.45 6.84", "Si 6.19 0.45 6.84", "W 1.00 0.47 6.84", "Si 7.51 2.66 7.38", "W 4.90 2.65 7.39", "Si 2.29 2.67 7.39", "W 8.80 4.86 7.92", "Si 6.19 4.85 7.95", "Si 3.60 4.86 7.97", "Si 7.51 7.06 8.46", "Si 10.09 7.05 8.47", "W 4.91 7.07 8.47", "Si 11.41 9.27 9.01", "W 8.80 9.24 9.02", "Si 6.22 9.26 9.04", "W 1.01 2.11 9.56", "Si 3.61 2.12 9.61", "Si 6.19 2.13 9.63", "W 4.85 4.29 10.11", "Si 7.52 4.24 10.14", "Si 2.28 4.24 10.30", "Si 6.22 6.37 10.56", "W 8.81 6.44 10.64", "Si 3.57 6.51 10.65", "W 4.94 8.79 11.14", "Si 10.14 8.82 11.16", "Si 7.51 8.88 11.27", "Si 7.49 1.56 11.72", "Si 2.37 1.63 11.73", "W 4.92 1.51 11.76", "Si 5.56 4.88 12.59", "W 6.80 7.15 12.79", "Si 4.32 7.17 12.88", "Si 9.31 7.27 12.89", "W 2.90 5.09 12.93", "Si 8.04 4.97 13.00", "Si 4.23 3.03 13.59", "Si 1.57 2.90 13.61", "W 6.83 2.87 13.72", "Si 0.29 0.57 14.11", "Si 5.52 0.58 14.13", "W 2.86 0.59 14.16", "W 10.70 7.78 14.84", "Si 5.52 7.80 14.85", "Si 8.08 7.82 14.85", "Si 4.23 5.56 15.27", "Si 9.40 5.57 15.27", "W 6.84 5.59 15.40", "W 2.91 3.40 15.79", "Si 5.51 3.40 15.82", "Si 8.10 3.38 15.85", "Si 1.61 1.20 16.33", "Si 4.20 1.20 16.34", "W 6.79 1.19 16.40", "W 6.80 8.38 16.99", "Si 9.40 8.36 16.99", "Si 4.20 8.37 16.99", "W 2.91 6.15 17.50", "Si 8.10 6.14 17.51", "Si 5.51 6.14 17.51", "Si 9.42 3.95 18.04", "Si 4.20 3.95 18.05", "W 6.81 3.94 18.07", "W 2.90 1.75 18.58", "Si 8.10 1.74 18.58", "Si 5.52 1.75 18.59", "Si 8.10 8.91 19.16", "W 10.71 8.90 19.16", "Si 5.51 8.91 19.16", "Si 4.20 6.70 19.70", "W 6.80 6.71 19.71", "Si 9.41 6.69 19.71", "W 2.90 4.50 20.24", "Si 5.52 4.51 20.27", "Si 8.11 4.50 20.29", "Si 4.19 2.31 20.78", "Si 1.61 2.31 20.79", "W 6.80 2.29 20.79", "Si 0.30 0.09 21.33", "W 2.90 0.13 21.34", "Si 5.49 0.10 21.36", "W 10.70 7.26 21.89", "Si 8.10 7.25 21.93", "Si 5.52 7.24 21.95", "W 6.85 5.08 22.43", "Si 4.18 5.12 22.46", "Si 9.42 5.13 22.62", "Si 5.49 2.99 22.88", "W 2.89 2.92 22.96", "Si 8.13 2.86 22.97", "W 6.77 0.57 23.46", "Si 1.56 0.54 23.48", "Si 4.19 0.49 23.59", "Si 4.22 7.81 24.04", "Si 9.34 7.73 24.05", "W 6.79 7.85 24.08"]}, "run_times": ["search for the boundary's low forms, on the learned potential NEP89 (in LAMMPS) and the learned potential PET-MAD, 2 runs: 537 to 701 s each on 16 vCPUs (AMD EPYC).", "r²SCAN relaxation of the bulk, in our DFT code (3 atoms): 136 s on 16 vCPUs (AMD EPYC).", "r²SCAN relaxation of one form of the boundary, with single points of it and of the perfect crystal, in our DFT code, 3 runs (132 to 138 atoms): 198 to 285 s each on 32 vCPUs (AMD EPYC).", "r²SCAN single points of the bicrystal and the perfect crystal, in our DFT code, 3 runs (132 to 138 atoms): 429 to 570 s each on 32 vCPUs (AMD EPYC, Intel Xeon).", "search for the weakest cut, on the learned potential PET-MAD (132 atoms): 127 s on 16 vCPUs (AMD EPYC).", "r²SCAN relaxation and single point of the cleaved cell, in our DFT code, 2 runs (132 atoms): 542 to 706 s each on 32 vCPUs (AMD EPYC, Intel Xeon).", "PBEsol relaxation of the bulk, in our DFT code (3 atoms): 106 s on 16 vCPUs (AMD EPYC).", "PBEsol single points of the bicrystal and the perfect crystal, in our DFT code (132 atoms): 164 s on 32 vCPUs (AMD EPYC).", "PBEsol single point of the cleaved cell, in our DFT code (132 atoms): 444 s on 32 vCPUs (Intel Xeon).", "RPBE relaxation of the bulk, in our DFT code (3 atoms): 105 s on 16 vCPUs (AMD EPYC).", "RPBE single points of the bicrystal and the perfect crystal, in our DFT code (132 atoms): 184 s on 32 vCPUs (AMD EPYC).", "RPBE single point of the cleaved cell, in our DFT code (132 atoms): 248 s on 32 vCPUs (AMD EPYC)."]}